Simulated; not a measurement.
{"property": "migration barrier, by several methods", "host": "AlAs", "host_structure": "zinc-blende", "defect": "interstitial V", "charge": 2, "unpaired_electrons": 3, "definition": "The highest point of the lowest path that was found on which the guest can travel without end in at least one direction, counted from the defect's lowest form (a form is a relaxed local minimum), at a fixed charge and spin. As for diffusion in equilibrium, the path needn't pass through that form, though a guest that starts there has to get out of it first. The guest may take a host atom's site while that atom stays beside it (within 3.3 Å for the lowest form, unless the path has a lower one, and about 4.7 Å on the way, or 0.3 Å more in the larger cell). It leaves out the energy to form the defect, and any trapping at others. That path is r²SCAN's, for travel in all three dimensions. A rough first look in r²SCAN tried the charges +4, +3, +2, +1 and 0, and set aside +3, for which it had no lowest form that held its carriers. This one was taken as the lowest of the rest over part of the gap. It needn't be the stable one at a given Fermi level.", "in_every_method": "The structures are r²SCAN's, in fixed supercells on the host's r²SCAN lattice, and the other methods' values are at those. A method shares the doubts of those that it builds on. There is no zero-point, thermal or spin–orbit term, and the two functionals have no added dispersion term. The number of unpaired electrons is held. A charged cell has a uniform background, and no correction, which would nearly cancel in a barrier.", "check_against_measurements": "The measured barriers were of guests and vacancies, mostly in silicon, all under 2.1 eV, and none of a halogen. RPA+ and CCSD(T) came no nearer than r²SCAN. The search can miss a lower form or path, which no later method would mend, and a measured barrier can include trapping or be along a harder direction.", "methods": [{"method": "r²SCAN", "program": "dft", "how": "Plane-wave PAW DFT, on the host's r²SCAN lattice, with the supercell fixed and all atoms free. Forms were relaxed from many starts and joined by climbing-image elastic bands, in r²SCAN at 420 eV, in 64 sites with 2×2×2 k-points. The search then went on from its low forms and hops in 216 sites with one mean-value k-point. In all it took 96 relaxations and 39 bands in r²SCAN. r²SCAN's barrier is from single points on the deciding structures, at 520 eV with 2×2×2 k-points. Those runs were made earlier, and aren't among the times below.", "known_error": "It missed 20 measured barriers in covalent semiconductors by 0.11 eV on average (at worst 0.75 too low).", "barrier_eV": 1.8}, {"method": "HSE06", "program": "dft", "how": "r²SCAN's value, plus the change from r²SCAN to HSE06 in self-consistent single points, in 64 sites at 520 eV with 2×2×2 k-points.", "known_error": "It missed 20 measured barriers in covalent semiconductors by 0.14 eV on average (at worst 0.76 too low).", "barrier_eV": 1.8}, {"method": "RPA+ on r²SCAN's orbitals", "program": "dft", "how": "r²SCAN's value, plus the change from r²SCAN to exact exchange with random-phase correlation and a local short-range correction, evaluated once on r²SCAN's orbitals. That is for the whole cell of 64 sites at 500 eV, without the cores' correlation, at the one k-point (½, ½, 0).", "known_error": "It missed 19 measured barriers in covalent semiconductors by 0.11 eV on average (at worst 0.78 too low). Another k-point moved its change by up to 0.24 eV in a test with a small gap, and by 0.03 or less in four others.", "barrier_eV": 1.79, "each_run_with_its_scf": ["19.9 minutes on 32 vCPUs, with 23 GiB", "24.6 minutes on 32 vCPUs, with 23 GiB"]}, {"method": "RPA+ on HSE06's orbitals", "program": "dft", "how": "HSE06's value, plus the change from HSE06 to exact exchange with random-phase correlation and a local short-range correction, evaluated once on HSE06's orbitals. That is for the whole cell of 64 sites at 500 eV, without the cores' correlation, at the one k-point (½, ½, 0).", "known_error": "It missed 20 measured barriers in covalent semiconductors by 0.11 eV on average (at worst 0.77 too low). Other k-points moved its change by up to 0.05 eV in five hops in Si and Ge.", "barrier_eV": 1.8, "each_run_with_its_scf": ["30.5 minutes on 32 vCPUs, with 36 GiB", "33.4 minutes on 32 vCPUs, with 36 GiB"]}, {"method": "CCSD(T) embedded in RPA+", "program": "dft", "how": "The value in RPA+ on HSE06's orbitals, plus the change when coupled cluster with singles, doubles and perturbative triples replaces it for a region around the defect, in the same cell and at the same k-point. It keeps about 8 to 11 virtual natural orbitals for each occupied one, with an MP2 correction for more. The rest of the crystal stays in RPA+.", "known_error": "It missed 20 measured barriers in covalent semiconductors by 0.11 eV on average (at worst 0.73 too low). A larger region or more virtual orbitals moved it by up to 0.03 eV in five simple closed-shell hops.", "why_null": "It wasn't run, since a region of whole shells, with all the nearest neighbours of the atoms that change, would have over about 33 occupied orbitals, the limit that was set for these machines' memory.", "barrier_eV": null}], "structures": {"about": "r²SCAN's places in the smaller cell, in Å, of the atoms near the change, at the minimum and then at the saddle, where like atoms are paired by nearness. The saddle needn't lie beside the minimum, so the arrows needn't show a single hop, and an atom's periodic image may be nearer to the guest than the place that is shown.", "unit_cell_ang": [[5.678, 0.0, 0.0], [0.0, 5.678, 0.0], [0.0, 0.0, 5.678]], "supercell_ang": [[0.0, -11.356, 0.0], [-11.356, 0.0, 0.0], [0.0, 0.0, -11.356]], "atoms": ["V 0.00 0.00 0.00 → 0.53 0.65 0.51", "As 0.00 2.79 0.00 → -0.03 2.92 -0.02", "As 0.00 0.00 2.79 → -0.05 -0.01 2.88", "As 2.79 0.00 0.00 → 2.91 -0.02 -0.04", "Al 1.54 1.53 -1.54 → 1.61 1.45 -1.69", "Al -1.54 1.53 1.54 → -1.70 1.46 1.59", "Al 1.53 -1.54 1.54 → 1.48 -1.61 1.45", "Al -1.54 -1.54 -1.53 → -1.41 -1.44 -1.40", "As 0.00 0.00 -2.79 → 0.01 0.00 -2.83", "As -2.80 0.00 0.00 → -2.85 -0.01 0.01", "As 0.00 -2.80 0.00 → 0.00 -2.89 -0.01"]}, "run_times": ["r²SCAN single point, in the DFT code, 2 runs (65 atoms): 41 to 73 s each on 16 vCPUs (AMD EPYC).", "HSE06 single point, in the DFT code, 2 runs (65 atoms): 253 to 568 s each on 16 vCPUs (AMD EPYC).", "RPA+ single point on r²SCAN's orbitals, in the DFT code, 2 runs (65 atoms): 1,196 to 1,478 s each on 32 vCPUs (AMD EPYC).", "RPA+ single point on HSE06's orbitals, in the DFT code, 2 runs (65 atoms): 1,834 to 2,008 s each on 32 vCPUs (AMD EPYC)."]}